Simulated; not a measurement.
{"formula": "Ba3UZrS6", "space_group": "R-3c", "property": "effective masses", "method": {"name": "r²SCAN+rVV10 without spin–orbit coupling or phonons, as the bare bands' conductivity masses, averaged over each edge's carriers at 300 K", "program": "The DFT code and BoltzTraP2 26.3.1", "known_error": "We have no test on magnets or on f bands, whose masses depend strongly on the functional."}, "notes": ["A carrier's mass is the harmonic mean over directions.", "The distance to the next band is the least at one k-point, among the states within 0.1 eV of the edge.", "The masses are averaged over magnetic domains.", "A density-of-states mass is that of one band with both spins which would hold as many carriers.", "The moments are held in their order, which a real crystal may have lost at 300 K. Another order, even of nearly the same energy, can halve or double a heavy mass.", "In reality an actinide's 5f bands are much changed by spin–orbit coupling and by correlation, which are left out, so the figures for any edge that is made of them are only a rough guide.", "The remaining notes are on the crystal's structure and ground state.", "A partly filled 5f shell has several states in r²SCAN, and a calculation can end in one that is up to 0.1 eV per atom above the lowest, with another gap and another ranking of the magnetic orders.", "The ground state's moments on uranium are the spins alone, without the orbital moments that spin–orbit coupling brings. The real moments on uranium, and their order, may be quite different, or they may vanish.", "r²SCAN puts the filled 5f levels of uranium too high and the empty ones too low, so the real gap may be much wider than r²SCAN's.", "r²SCAN+rVV10 can choose the wrong magnetic order, or give one to a crystal that really has none."], "caution": "Some of these results are doubtful; see the notes after them.", "values": {"electron_mass_mₑ": 1.3, "electron_masses_by_direction_mₑ": {"in the ab plane": 2.5, "along c": 0.67}, "electron_density_of_states_mass_mₑ": 2.5, "effective_density_of_conduction_states_at_300_K_per_cm3": 1e+20, "distance_to_the_next_conduction_band_of_its_spin_eV": 0.0, "distance_to_the_conduction_bottom_of_the_other_spin_eV": 0.01, "hole_mass_mₑ": 1.0, "hole_masses_by_direction_mₑ": {"in the ab plane": 13, "along c": 0.37}, "hole_density_of_states_mass_mₑ": 3.9, "effective_density_of_valence_states_at_300_K_per_cm3": 1.9e+20, "distance_to_the_next_valence_band_of_its_spin_eV": 0.0, "distance_to_the_valence_top_of_the_other_spin_eV": 0.0}, "structure": {"cell": {"a": 12.205, "c": 13.667}, "sites": [["Ba", "18e", 0.3745, 0, 0.25], ["U", "6a", 0, 0, 0.25], ["Zr", "6b", 0, 0, 0], ["S", "36f", 0.0252, 0.1828, 0.387]], "relaxed_in": "r²SCAN+rVV10", "starting_structure": "a guess, made by putting other elements into another crystal's structure, and relaxing or resizing it with learned potentials"}, "ground_state": {"method": "r²SCAN+rVV10", "program": "dft", "energy_above_hull_meV_per_atom": 0, "magnetic_order": "ferrimagnetic", "kind_of_order_is_decided_in_this_method": false}, "notes_on_the_results": {"notes": ["The gap of these bands, 0.27 eV, is well under HSE06's, 0.61, so their edges may be other states than the real ones, or have other shapes.", "The magnetic cell is twice as large as the crystal's primitive cell. That folds the bands, so the next band can be the same one, brought from another wavevector.", "The remaining notes are on the crystal's structure and ground state.", "The magnetic order is undecided, since the states that were compared may fill their orbitals differently. Its opposed U moments are equal, as in an antiferromagnet, and it counts as ferrimagnetic only because the cell that was calculated lacks the symmetry that relates their sites in the structure that is given.", "In its magnetic order, a distortion shifts atoms by up to 0.02 Å, which is averaged out in the structure that is given.", "The ground state's band edges weren't searched for again with spin–orbit coupling, so its gap with that may be too wide."]}, "run_times": {"this_property": ["r²SCAN+rVV10 single point with band energies, 9 runs (44 atoms, 45 k-points, spin-polarised): from 7.5 min (bands at 150 k-points) to 20 min (bands at 263 k-points) on 16 vCPUs, summing to 1.7 h.", "BoltzTraP2, band interpolation and Boltzmann transport (44 atoms, 30 bands, 657 irreducible k-points): 16 s on 4 vCPUs (AMD EPYC).", "Together these used 27 vCPU-hours."]}}